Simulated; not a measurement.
{"reaction": "CoH(PF3)3 + NH3 → CoH2(NH2)(PF3)3", "what": "Oxidative addition in the gas: the metal inserts into the N–H bond of NH3.", "about": "One reaction of two uncharged molecules in the gas. The first is a precursor for atomic layer or chemical vapour deposition, a fragment of one or the product of its earlier exchanges, and the other a co-reactant, etchant, by-product or radical that it may meet. Such reactions run where doses overlap, and are only analogues of those on a surface. The reaction was listed by rule, so the same pair may react faster in another way, and its molecules may never have been made. Each is taken as a monomer, though some, such as BH3 and many of Al's, dimerise. Formulas show which atoms are joined, and no multiple bonds.", "method": {"program": "PySCF 2.15.1, in Gaussian basis sets with density fitting. Elements beyond Kr have scalar-relativistic core potentials, and lighter ones no relativity.", "search": "The learned potential OrbMol-v2 searched each molecule's shapes, conformers and spins. It sought the path from random guesses with the bonds half made, and by drawing the free molecules together, and followed each saddle down on both sides. Isomers of one complex are taken to interconvert freely.", "structures": "The lowest few forms of each molecule and the lowest path's saddles were relaxed in ωB97X-D3(BJ), in def2-TZVP with def2-SVP on C and H. So were that path's intermediates, and the reactants' complex and the deepest one where the potential binds them by over 34 kJ/mol, in one whole spin. That functional also gave the harmonic vibrations (by finite differences), the dipoles, the Mayer bond orders and the Hirshfeld charges, whose free atoms are spherical, spin-restricted Hartree–Fock ones.", "energies": "Single points on those structures in def2-TZVPD, with no counterpoise correction. ωB97M-V is the main method, and each molecule has the spin that is lowest in it. Open shells are unrestricted, and so is a singlet saddle, pair's complex or molecule with a partly filled d shell, where ωB97X-D3(BJ) finds that lower. Those states were tested for stability only in that functional, from which the others start. The d⁰ molecules of Cr, Ru and Os were tested too, unless a doubt says otherwise, but are taken as open shells only where all four functionals prefer that by 8 kJ/mol or more, since exact exchange favours it. Other singlet molecules are restricted and untested. r²SCAN has no exact exchange, and usually puts barriers too low. Spin–orbit coupling is left out, but for the levels of free O, OH and halogen atoms, which are from separate first-order PBE0 runs in our DFT code.", "thermal_terms": "Ideal gases at 1 bar, of rigid rotors with unscaled harmonic vibrations, each in one conformer. The entropy of modes under about 100 cm⁻¹ is damped by Grimme's formula. All the methods share these terms.", "rates": "Transition-state theory from the free reactants over each saddle, with Eckart's tunnelling. That is in series with their meeting, as hard spheres 5 Å across, and with the products' parting, by detailed balance with such a meeting (or for a single product, with its falling apart at kT/h). They're forward rates, in the limit of high pressure, with any complex in a steady state. An error of 10 kJ/mol changes one eightfold at 300 °C. The shared entropies' error can be tenfold too, and isn't in the spread."}, "known_errors": ["Against measurements on small molecules, ωB97M-V missed three of our five marks. Its reaction enthalpies are off by 7 kJ/mol on average (8%) in 27 cases with no transition metal, which passed, and by 20 (24%) in 14 with one, which missed. Its 16 rates of abstraction are off threefold on average, which passed. Its 12 other rates are off twentyfold, and their changes between like cases by 106%, which missed. The worst are its only two of transition metals: Ti(NMe2)4 with NH3 is ten million times too slow, for no known reason, and Fe(CO)4 with H2, which changes spin, 20,000 times too fast. Its 20 activation energies are off by 7 kJ/mol (42%), which missed. In that order CCSD(T), which lacks that Ti case, is off by 6%, 16%, elevenfold, eightfold and 21%. Four more cases have no calculated rate. Nearly all the rates are of silanes and germanes, and none is of Mo, W, Ru, Rh or Ir, nor of an exchange between centres, a silylation, an addition to an oxo or a transfer of O.", "In 47 random cases with a rate, most of them small, a separate search from other random starts gave one over ten times higher in 1 (2%), by 300,000 times, and over ten times lower in 2.", "DFT refines only the potential's lowest saddle for a stage, unless that fails. "], "caution": "Some of these results are doubtful; see the notes after them.", "molecules": {"CoH(PF3)3": {"spin": "singlet", "other_spins_over_it_kJ_mol": {"triplet": {"ωB97M-V": 20.7, "PW6B95-D3(BJ)": 20.4, "PBE0-D3(BJ)": 16.3, "r²SCAN-D4": 40.8}}, "charges_e": ["Co -0.18"], "dipole_D": 1.08, "symmetry_number": 1}, "NH3": {"spin": "singlet", "reacting_bonds": ["N–H 1.01 Å, order 1.00"], "charges_e": ["N -0.33"], "dipole_D": 1.7, "symmetry_number": 3}, "CoH2(NH2)(PF3)3": {"spin": "quintet", "reacting_bonds": ["Co–N 1.85 Å, order 1.04", "Co–H 1.74 Å, order 0.42"], "charges_e": ["Co +0.06"], "dipole_D": 2.97, "symmetry_number": 1}}, "the_parted_bond_in_the_product": "N–H 3.48 Å, order 0.00", "reaction_enthalpy_at_298_K_kJ_mol": {"ωB97M-V": 298.2, "PW6B95-D3(BJ)": 277.5, "PBE0-D3(BJ)": 271.0, "r²SCAN-D4": 294.8, "range": "27.2 kJ/mol, 10% of their mean size", "signs": "agree"}, "of_which_zero_point_kJ_mol": -16.0, "reaction_entropy_at_298_K_J_mol_K": -111.2, "ωB97M-V_reaction_free_energy_at_1_bar_kJ_mol": {"100 °C": 340.3, "200 °C": 352.1, "300 °C": 363.6, "400 °C": 374.9}, "paths": [{"whole_spin": "singlet", "tries": 240, "path": "None was found, which doesn't show that the reaction is slow.", "lowest_complexes_found": [{"what": "the reactants' complex", "enthalpy_over_the_free_reactants_at_298_K_kJ_mol": {"ωB97M-V": -139.1, "PW6B95-D3(BJ)": -129.3, "PBE0-D3(BJ)": -136.9, "r²SCAN-D4": -141.4, "range": "12.1 kJ/mol, 9% of their mean size", "signs": "agree"}, "entropy_at_298_K_J_mol_K": -157.4, "parting": ["N–H 1.01 Å, order 0.96"], "forming": ["Co–N 2.03 Å, order 0.51", "Co–H 2.58 Å, order 0.00"], "charge_on_the_first_reactants_atoms_e": -0.29}]}, {"whole_spin": "quintet", "tries": 128, "path": "The lowest found. A lower one may exist.", "stages": [{"imaginary_mode_cm-1": "440i", "enthalpy_over_the_free_reactants_at_298_K_kJ_mol": {"ωB97M-V": 347.0, "PW6B95-D3(BJ)": 317.7, "PBE0-D3(BJ)": 305.7, "r²SCAN-D4": 345.6, "range": "41.3 kJ/mol, 13% of their mean size", "signs": "agree"}, "of_which_zero_point_kJ_mol": -16.7, "entropy_at_298_K_J_mol_K": -122.1, "parting": ["N–H 1.54 Å, order 0.28"], "forming": ["Co–N 1.96 Å, order 0.69", "Co–H 2.13 Å, order 0.12"], "other_bonds_between_the_two": ["P–H 1.82 Å, order 0.47"], "charge_on_the_first_reactants_atoms_e": 0.03, "spin_on_them": 3.33, "structure_Å": "Co 0.00 0.00 0.00; F 1.21 -1.07 -2.85; P 1.49 -0.12 -1.63; F 2.96 -0.46 -1.22; F 1.91 1.12 -2.55; F 1.01 0.23 3.26; P 0.56 -0.77 2.14; F 1.85 -1.70 2.30; F -0.38 -1.82 2.86; F -3.04 -1.21 -0.59; P -1.52 -1.55 -0.70; F -1.52 -2.91 0.04; F -1.48 -2.05 -2.17; H 1.01 -1.42 -0.64; N -1.08 1.41 0.83; H -0.71 2.22 1.31; H -2.09 1.52 0.74; H -0.86 0.34 1.92"}]}], "rates": {"whole_spin": "quintet", "caution": "The singlet path has no rate, and may lie lower, so the real rate may be far higher than the one given.", "°C": [100, 200, 300, 400], "log10_rate_constant_cm3_per_molecule_and_s": {"ωB97M-V": [-61.3, -50.9, -44.1, -39.3], "PW6B95-D3(BJ)": [-57.3, -47.7, -41.4, -37.0], "PBE0-D3(BJ)": [-55.6, -46.4, -40.4, -36.1], "r²SCAN-D4": [-61.2, -50.8, -44.0, -39.2], "range": [5.7, 4.5, 3.7, 3.2]}, "ωB97M-V_log10_chance_per_collision": [-52.1, -41.7, -34.9, -30.1], "ωB97M-V_limited_at_300_°C_by": "a saddle", "ωB97M-V_tunnelling_factor_at_the_highest_saddle": [1.1, 1.1, 1.1, 1.0]}, "doubts": ["A single product has to lose its energy in collisions, so at a reactor's low pressure the rate can be far lower, or the product may fall apart in another way.", "The singlet path has no rate, and may lie lower, so the real rate may be far higher than the one given.", "Some of these results are doubtful; see the notes after them."], "notes_on_the_results": {"caution": ["No singlet minimum was found for CoH2(NH2)(PF3)3. In ωB97X-D3(BJ) every such start rearranged, the best to a form at least 362 kJ/mol lower, in which a new P–N bond has formed. So the values below are for a high-lying quintet, and not for what the pair would really form."], "doubts": ["In ωB97X-D3(BJ) CoH2(NH2)(PF3)3 has a singlet form at least 362 kJ/mol lower, in which a new P–N bond has formed, so it may not last.", "DFT didn't confirm the potential's lowest saddle for a stage of the quintet path, so the one given is from its next, which was up to 39 kJ/mol higher.", "The rate is the quintet path's, which the reactants in their lowest spins can reach only by a change of spin. That crossing wasn't calculated, and can make it far slower.", "At 100 °C and 1 bar a complex's free energy in ωB97M-V is 80 kJ/mol under both the free reactants' and the products'. So once collisions have cooled it the pair can be held there, and the products may come far more slowly than this rate, which counts only free reactants.", "The product's values are for its lowest isomer, whose new ligands are 150° apart. The path may end in a higher isomer that has them side by side, and no way between the two was sought."]}, "run_times": ["search over shapes, conformers and spins, with the learned potential OrbMol-v2, 3 runs (4 to 18 atoms): 12 to 85 s each on 4 vCPUs (AMD EPYC).", "ωB97X-D3(BJ) relaxations and vibrations, and single points in four functionals, in PySCF, 2 runs (14 to 18 atoms): 4,094 to 8,035 s each on 32 vCPUs (AMD EPYC).", "ωB97X-D3(BJ) relaxations and vibrations, and single points in four functionals, in PySCF (4 atoms): 16 s on 4 vCPUs (AMD EPYC).", "search for a reaction's path, with the learned potential OrbMol-v2, 4 runs (18 atoms): 540 to 953 s each on 16 vCPUs (AMD EPYC).", "ωB97X-D3(BJ) relaxation of a complex, its vibrations, and single points in four functionals, in PySCF (18 atoms): 2,916 s on 32 vCPUs (AMD EPYC).", "ωB97X-D3(BJ) saddle search and vibrations, and single points in four functionals, in PySCF (18 atoms): 29,133 s on 32 vCPUs (AMD EPYC)."]}